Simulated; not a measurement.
{"formula": "K4Tl2S5", "space_group": "P-1", "property": "orbital make-up of the electronic states", "method": {"name": "r²SCAN+rVV10, with Löwdin's projections of the states", "program": "our DFT code", "known_error": "In our tests on 61 crystals, our DFT code and VASP agreed within 0.05 eV on a centre and 1 point on a share nine times in ten, but another choice of orbitals often changes a share by 10 to 60% of itself, and typically moves a centre by 0.1 eV, or by 0.3 for an early metal's d and 0.7 for a metal's p."}, "notes": ["Our DFT code projects the states on free atoms' orbitals, made orthogonal by Löwdin's method, and our own script averages over energy, so counts and shares are approximate.", "A shell's centre is the mean energy of the middle 80% of its filled states, over all its element's atoms, and its marks are the means around their 10% and 90% points. Its count includes its share of the bonds, so a formally empty shell has one too.", "Energies are from the valence-band top, and states are counted down to −17 eV. A shell may have gaps between its marks, so its centre is a mean and needn't be a level. Weight in a distant band can pull a mark far out, and the centre too.", "The shares of the highest filled and the lowest empty state are means over any states that are degenerate with them. Those within 0.3 eV can differ, since a flatter band nearby can outweigh that state.", "The rest of the states lies in shells that aren't named, such as most elements' outer s, or in no orbital, as between the atoms. At the lowest empty state it is so large that the named shells are a poor description. Most metals' empty p shells aren't projected on, so their neighbours' counts and shares take in part of that weight.", "These states are calculated without spin–orbit coupling, which would split Tl 6p.", "The remaining notes are on the crystal's structure and ground state.", "The gap in r²SCAN+rVV10 is typically 20 to 30% too narrow, by our tests."], "values": {"filled_shells": {"K 3p": {"electrons_per_atom": 6.0, "centre_eV": -13.06, "lower_mark_eV": -13.4, "upper_mark_eV": -12.6}, "Tl 6s": {"electrons_per_atom": 1.2, "centre_eV": -6.2, "lower_mark_eV": -12.1, "upper_mark_eV": -4.9}, "Tl 6p": {"electrons_per_atom": 1.6, "centre_eV": null, "lower_mark_eV": null, "upper_mark_eV": -1.4}, "S 3p": {"electrons_per_atom": 4.9, "centre_eV": -1.25, "lower_mark_eV": -3.7, "upper_mark_eV": -0.4}}, "shares_within_0.3_eV_of_the_valence_band_top_percent": {"S 3p": 95, "Tl 6p": 1, "the rest": 4}, "shares_within_0.3_eV_of_the_conduction_band_bottom_percent": {"S 3p": 39, "Tl 6s": 21, "Tl 6p": 2, "the rest": 37}, "shares_of_the_highest_filled_state_percent": {"S 3p": 96, "Tl 6p": 1, "the rest": 3}, "shares_of_the_lowest_empty_state_percent": {"S 3p": 34, "Tl 6s": 19, "Tl 6p": 1, "the rest": 45}}, "structure": {"cell": {"a": 7.429, "b": 8.968, "c": 10.735, "alpha": 73.03, "beta": 70.6, "gamma": 87.98}, "sites": [["K", "2i", 0.0052, 0.2925, 0.4077], ["K", "2i", 0.0397, 0.6836, 0.0478], ["K", "2i", 0.2763, 0.9762, 0.1717], ["K", "2i", 0.3892, 0.3114, 0.5856], ["Tl", "2i", 0.3797, 0.8978, 0.6822], ["Tl", "2i", 0.471, 0.5341, 0.1566], ["S", "2i", 0.2223, 0.6217, 0.3289], ["S", "2i", 0.2509, 0.0235, 0.865], ["S", "2i", 0.2679, 0.0326, 0.4692], ["S", "2i", 0.2894, 0.6069, 0.7305], ["S", "2i", 0.2991, 0.3394, 0.0849]], "relaxed_in": "r²SCAN+rVV10", "starting_structure": "a guess, made by putting other elements into another crystal's structure, and relaxing or resizing it with learned potentials"}, "ground_state": {"method": "r²SCAN+rVV10", "program": "our DFT code", "energy_above_hull_meV_per_atom": 4, "magnetic_order": "none"}, "notes_on_the_results": {"notes": ["Part of Tl 6p lies far down, among the s bands, which pull its lower mark down to −12.5 eV, and can pull its centre too, which comes out at −4.89 eV, so neither is given as a value.", "The highest energy at which K 3p holds most of the states is −12.70 eV, and the next band begins 0.10 eV above that."]}, "run_times": {"this_property": ["Our DFT code, r²SCAN+rVV10 single point with density of states (22 atoms, 36 k-points, 336-point k-mesh for the density of states): 2.5 min on 16 vCPUs (Intel Xeon)."]}}